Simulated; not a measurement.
{"title": "Al (adatom) + Ge (top layer) → Al (top layer) + Ge (adatom), on Ge(001)-2×1", "sort": "incorporation of an adatom", "process": "epitaxy on Ge from the vapour, or its doping, pretreatment or contamination", "equation": "Al (adatom) + Ge (top layer) → Al (top layer) + Ge (adatom)", "surface": "Ge(001)-2×1: rows of dimers, eight to a cell. It is clean.", "series": [{"series": "incorporation of an adatom, as the dopant changes (crystal: Ge; face: (001)-2×1; cover: none)", "what_changes": "the dopant", "here": "Al"}, {"series": "incorporation of an adatom, as the crystal changes (dopant: Al; face: (001)-2×1; cover: none)", "what_changes": "the crystal", "here": "Ge"}], "method": {"slab": "The slab has 7 atomic layers, and was built at the bulk's r²SCAN+rVV10 lattice constants. Its lowest two layers are held, as is the underside's ending of H. The top's reconstruction and cover were chosen, and weren't tested against others. For this record DFT relaxed all but the 64 held atoms of the slab's 145 (AlGe₁₁₂H₃₂), in a periodic cell of 16.00 by 16.00 Å at 90° (2.56 nm²) that is 25 Å high.", "dft": "Plane-wave PAW DFT in our DFT code, with a cutoff of 510 eV (around which the plane waves fade out), the single k-point (0.25, 0.25), Gaussian smearing of 0.02 eV and a dipole correction. Structures were converged on r²SCAN+rVV10's own forces, to 0.03 eV/Å unless a doubt says otherwise, by our optimiser, in which a learned potential only chooses the next point. Each energy is then a single point with a search for lower electronic states, magnetic ones included. The values in HSE06-D3(BJ), rev-vdW-DF2 and RPBE are such single points on r²SCAN+rVV10's structures, and not those methods' own minima or saddles. RPBE has no dispersion term, so can put a state that dispersion binds, as it does a large adsorbed molecule, far too high.", "search": "Where a state's sites or forms were searched, that was done with the potential PET-MAD (PET-MAD-S 1.6, learned from r²SCAN without spin), with D3(BJ) added. DFT relaxed the lowest few, and its lowest is given, passing over any that were seen to have split or swapped atoms. A lower form may exist.", "warnings": "The optimiser's points go through the program's interface for dynamics, which can warn of a trajectory's energy whenever the search jumps to an unrelated structure. A real change of electronic state at a given structure shows against its single point, and is then listed as a doubt."}, "known_errors": ["This sort of energy hasn't been checked against measurements.", "On our structures, mostly of non-metals, VASP's single points repeated 133 of r²SCAN+rVV10's barriers to 0.008 eV on average (1% of their mean size), and 159 reaction energies to 0.012 eV (1%). A finer k-mesh moved such values by under 0.01 eV on average (under 1%), and by 0.17 eV at most.", "Energies are electronic ones, extrapolated to no smearing, with no zero-point, thermal or entropy terms and no spin–orbit coupling. They hold for this slab and coverage, and the slab's size wasn't varied for this case."], "values": [{"quantity": "incorporation energy", "definition": "The change in energy as an adatom of Al and one Ge atom of the top layer swap roles, which is negative where that is favoured. Each adatom is in the lowest place that was found near the site, other than those in which it enters the lattice, which can be lower. No path between the two was calculated.", "eV": {"r²SCAN+rVV10": -0.14, "HSE06-D3(BJ)": -0.15, "rev-vdW-DF2": -0.15, "RPBE": -0.17}, "agreement": "The slab's 3 methods with dispersion agree on the sign, and span 0.01 eV, or 7% of r²SCAN+rVV10's value. RPBE, without dispersion, has the same sign as r²SCAN+rVV10."}], "states": {"about": "All of these are r²SCAN+rVV10's, unless a key names another method. An atom's number is its place in the cell, and a bonded neighbour is any atom within about 1.3 times the sum of the covalent radii, which at a saddle can be a mere contact. Bader's charges are left out where their basins were doubtful, and on a slab with covalent bonds between like atoms, where their signs can mislead. Löwdin's are on another scale, and are too positive by the electrons that their orbitals miss, as their mean shows. Atoms' moments are Hirshfeld's. A slab's gap and edges are those of the whole thin slab at its k-points, surface states and underside included, so they aren't the material's own. Those points omit Γ, so they can overstate even the slab's gap, and serve only to compare states. The dipole is the whole cell's, and is positive where its positive end is on top.", "each": [{"state": "Al as an adatom", "formula": "AlGe₁₁₂H₃₂", "forms_relaxed_by_dft": 8, "bonded_neighbours_Å": {"Al145": "Ge11 2.50, Ge7 2.51, Ge23 2.84", "Ge11": "Ge27 2.49, Ge23 2.49, Ge12 2.63, Al145 2.50"}, "loewdin_charges_e": {"Al145": 0.34, "Ge11": -0.04, "mean of all atoms": 0.03}, "moments_muB": {"cell": 1.0, "Ge8": 0.53}, "gap_eV": {"r²SCAN+rVV10": 0.51, "HSE06-D3(BJ)": 0.83}, "band_edges_from_the_vacuum_eV": {"r²SCAN+rVV10": {"highest_filled": -4.83, "lowest_empty": -4.32}, "HSE06-D3(BJ)": {"highest_filled": -4.9, "lowest_empty": -4.06}}, "dipole_e_Å": 0.0, "positions_Å": "Ge7 8.83 4.07 15.27; Ge11 8.85 7.97 15.22; Ge12 11.42 7.96 15.79; Ge23 8.16 6.02 13.84; Ge27 8.09 10.10 14.17; Al145 8.20 6.05 16.67"}, {"state": "Al in the top layer, and the Ge atom that it displaced as an adatom nearby", "formula": "AlGe₁₁₂H₃₂", "forms_relaxed_by_dft": 8, "bonded_neighbours_Å": {"Ge145": "Ge12 2.51, Ge8 2.54, Ge24 2.63", "Al11": "Ge23 2.42, Ge27 2.43, Ge12 2.52"}, "loewdin_charges_e": {"Ge145": 0.11, "Al11": 0.35, "mean of all atoms": 0.03}, "moments_muB": {"cell": 1.0, "Ge145": 0.4, "Ge8": 0.13}, "gap_eV": {"r²SCAN+rVV10": 0.5, "HSE06-D3(BJ)": 0.76}, "band_edges_from_the_vacuum_eV": {"r²SCAN+rVV10": {"highest_filled": -5.01, "lowest_empty": -4.51}, "HSE06-D3(BJ)": {"highest_filled": -5.09, "lowest_empty": -4.34}}, "dipole_e_Å": -0.01, "positions_Å": "Ge8 11.09 4.10 15.22; Al11 8.78 7.96 14.94; Ge12 11.26 7.89 15.37; Ge23 7.98 5.80 14.20; Ge24 11.90 6.04 13.80; Ge27 8.06 10.16 14.20; Ge145 12.43 5.91 16.37"}]}, "run_times": ["relaxations with the learned potential PET-MAD and D3(BJ), 2 runs (145 atoms): 229 to 462 s each on 8 vCPUs (AMD EPYC).", "a run of our DFT code that needed more memory, 16 runs (145 atoms): 398 to 1,499 s each on 16 vCPUs (AMD EPYC, Intel Xeon).", "r²SCAN+rVV10 relaxation in our DFT code, with the learned potential PET-MAD choosing the steps, 16 runs (145 atoms): 243 to 1,080 s each on 32 vCPUs (AMD EPYC, Intel Xeon).", "r²SCAN+rVV10 single point in our DFT code, with a search for lower electronic states, 16 runs (145 atoms): 239 to 1,100 s each on 16 vCPUs (AMD EPYC, Intel Xeon, Intel Xeon 6975P-C).", "rev-vdW-DF2 single point in our DFT code, with a search for lower electronic states, 2 runs (145 atoms): 385 to 538 s each on 16 vCPUs (Intel Xeon).", "RPBE single point in our DFT code, with a search for lower electronic states, 2 runs (145 atoms): 242 to 279 s each on 16 vCPUs (AMD EPYC, Intel Xeon).", "HSE06-D3(BJ) single point in our DFT code, with a search for lower electronic states (145 atoms): 1,912 s on 32 vCPUs (AMD EPYC 9755).", "HSE06-D3(BJ) single point in our DFT code, with a search for lower electronic states (145 atoms): 41 s on one H100."]}